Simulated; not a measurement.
{"formula": "AgScSi2O6", "space_group": "C2/c", "property": "lattice thermal conductivity", "of": {"temperature_K": 300}, "method": {"name": "the phonons' Boltzmann equation with three-phonon, four-phonon and isotope scattering, and wave-like tunnelling between branches, on forces from r²SCAN", "program": "The DFT code, phono3py 4.13 and FourPhonon 1.3, with our own scripts for the force constants", "known_error": "In our test of r²SCAN near 300 K on 44 crystals that are bonded in three dimensions, it lay typically 13% above single crystals' measured values and 50% above polycrystals', and one in ten was off by a factor of 2."}, "notes": ["The crystal is taken as perfectly ordered, and any mixing of its elements on one kind of site, as in a solid solution, would usually lower the conductivity, and greatly if their masses differ widely.", "The conductivity is a mean over directions, for the perfect lattice as it is at 0 K, whether or not that survives to this temperature.", "The force constants were fitted to the forces in 70 randomly displaced supercells, with Born charges found by perturbation theory with r²SCAN.", "The strongest bonds set the cubic forces' share, which says little of a loosely held atom.", "The carriers' medians are weighted by the heat that each mode carries, and that of the free path needn't be the product of the other two. These medians follow whichever modes still carry the heat, so more scattering can raise them.", "The carriers' speed along a direction is only its part that way, and the figures that name no direction are of the mean.", "Branches are counted from the lowest at each wavevector.", "The phonons' mesh has 350 wavevectors, and a listed mode's share of the heat is that of all its equivalent wavevectors together. The modes nearest Γ also stand for the longer waves that the mesh misses, so their shares, and those of the lowest frequencies, depend on the mesh. The four-phonon rates are sampled at random, so the lifetime and share of a mode that is scattered mostly that way can be far off.", "Tunnelling between branches is in the conductivity, and is left out of the shares of the heat and of the medians.", "Wavevectors q are in the reciprocal axes of the conventional cell.", "The remaining notes are on the crystal's structure and ground state.", "r²SCAN puts Cu's and Ag's filled d levels too high, so such a compound's gap is typically 0.8 to 1.5 eV too narrow, and can close."], "structure": {"cell": {"a": 9.918, "b": 9.191, "c": 5.36, "beta": 106.77}, "sites": [["Ag", "4e", 0, 0.2037, 0.25], ["Sc", "4e", 0, 0.6081, 0.25], ["Si", "8f", 0.2095, 0.0848, 0.7636], ["O", "8f", 0.1195, 0.4293, 0.1404], ["O", "8f", 0.1447, 0.2454, 0.7072], ["O", "8f", 0.1505, 0.0075, 0.989]], "relaxed_in": "r²SCAN", "starting_structure": "a guess, made by putting other elements into another crystal's structure, and relaxing or resizing it with learned potentials"}, "values": {"conductivity_W_per_m_K": 3.1, "conductivity_by_axis_W_per_m_K": {"a": 2.6, "b": 2.2, "c": 4.6}, "isotopically_pure_conductivity_W_per_m_K": 3.2, "conductivity_in_100_nm_grains_W_per_m_K": 2.8, "conductivity_by_axis_within_one_100_nm_grain_W_per_m_K": {"a": 2.2, "b": 2.0, "c": 4.2}, "frequency_below_which_heat_is_carried_in_100_nm_grains_cm-1": {"50%": 147, "90%": 487}, "percent_of_heat_by_the_lowest_three_branches_in_100_nm_grains": 24, "lattice_thermal_diffusivity_mm2_per_s": 1.3, "isochoric_heat_capacity_MJ_per_m3_K": 2.42, "heat_carriers": {"median_free_path_nm": 3.8, "median_speed_km_per_s": 2.3, "median_lifetime_ps": 1.6, "percent_of_heat_capacity_that_carries_half_the_heat": 5.4}, "heat_carriers_along_the_best_direction": {"median_speed_km_per_s": 2.1, "median_lifetime_ps": 1.1, "percent_of_heat_capacity_that_carries_half_the_heat": 4.7}, "heat_carriers_along_the_worst_direction": {"median_speed_km_per_s": 1.6, "median_lifetime_ps": 3.6, "percent_of_heat_capacity_that_carries_half_the_heat": 0.95}, "frequency_below_which_heat_is_carried_cm-1": {"50%": 127, "90%": 463}, "percent_of_heat_by_frequency_cm-1": {"0 to 100": 44, "100 to 200": 22, "200 to 300": 15, "300 to 400": 6, "400 to 500": 5, "500 to 600": 4, "over 600": 4}, "percent_of_heat_by_branch": {"1": 10, "2": 9, "3": 13, "4": 7, "5": 4, "6": 1, "7 to 60": 56}, "modes_that_carry_the_most_heat": [{"branch": 1, "at": "q = (1/5, 0, 0)", "equivalent_wavevectors": 2, "frequency_cm-1": 24, "speed_km_per_s": 3.7, "lifetime_ps": 48, "percent_of_heat": 3.9}, {"branch": 2, "at": "q = (1/5, 1/5, 0)", "equivalent_wavevectors": 4, "frequency_cm-1": 32, "speed_km_per_s": 3.0, "lifetime_ps": 18, "percent_of_heat": 1.8}, {"branch": 2, "at": "q = (1/5, 0, 0)", "equivalent_wavevectors": 2, "frequency_cm-1": 26, "speed_km_per_s": 3.5, "lifetime_ps": 21, "percent_of_heat": 1.6}, {"branch": 2, "at": "q = (1/5, 0, −1/7)", "equivalent_wavevectors": 2, "frequency_cm-1": 39, "speed_km_per_s": 3.4, "lifetime_ps": 16, "percent_of_heat": 1.4}, {"branch": 1, "at": "q = (0, 1/5, 0)", "equivalent_wavevectors": 2, "frequency_cm-1": 21, "speed_km_per_s": 2.3, "lifetime_ps": 40, "percent_of_heat": 1.4}, {"branch": 1, "at": "q = (0, 0, 1/7)", "equivalent_wavevectors": 2, "frequency_cm-1": 27, "speed_km_per_s": 2.4, "lifetime_ps": 28, "percent_of_heat": 1.3}, {"branch": 3, "at": "q = (1/5, 1/5, −1/7)", "equivalent_wavevectors": 4, "frequency_cm-1": 47, "speed_km_per_s": 3.1, "lifetime_ps": 11, "percent_of_heat": 1.3}, {"branch": 2, "at": "q = (0, 1/5, 0)", "equivalent_wavevectors": 2, "frequency_cm-1": 28, "speed_km_per_s": 3.3, "lifetime_ps": 16, "percent_of_heat": 1.1}], "heat_capacity_weighted_anharmonic_linewidth_percent_of_frequency": 2.2, "cubic_forces_at_classical_thermal_displacements_percent_of_harmonic": 14, "four_phonon_percent_of_heat_carrying_phonons_scattering": 17, "tunnelling_percent_of_conductivity": 16}, "ground_state": {"method": "r²SCAN", "program": "dft", "energy_above_hull_meV_per_atom": 6, "magnetic_order": "none"}, "notes_on_the_results": {"notes": ["The conductivity would be 23% higher without four-phonon scattering, and unchanged in the relaxation-time approximation.", "Our own correction for the longest sound waves, which phono3py's mesh samples poorly, gives 8% of the conductivity.", "The grains' walls are taken to scatter every phonon. The conductivity in grains includes 0.49 W/(m K) of tunnelling, which was calculated again with the walls' scattering added to the modes' widths. The values by axis within one grain include tunnelling.", "Tunnelling isn't calculated again for the mean values without four-phonon scattering and with one isotope of each element, but is held at 0.49 W/(m K).", "By the fitted force constants, the lowest optical mode at Γ is 44 cm⁻¹, moving the atoms mostly along a, with 96% of its kinetic energy on Ag; and the lowest mode of the waves that double the cell, at q = (1/2, 1/2, 0), is 40 cm⁻¹, moving the atoms mostly along a, with 88% of its kinetic energy on Ag. A mode can be low because its atoms are heavy, so these shares needn't show which atom is held most loosely.", "A separate calculation of its harmonic spectrum, by frozen waves, found no imaginary mode at its own wavevectors."]}, "run_times": {"this_property": ["Drawing of randomly displaced supercells: 3 s on 4 vCPUs (AMD EPYC).", "r²SCAN single point, 68 runs: from 7 s (60 atoms, 2×2×2 k-mesh) to 21 s (100 atoms, 6 k-points) on 16 vCPUs, summing to 15 min.", "r²SCAN single point, 6 runs: from 19 s (60 atoms, 6 k-points) to 21 s (100 atoms, 2 k-points) on 4 vCPUs (AMD EPYC), summing to 2.0 min.", "r²SCAN DFPT permittivity and Born charges with their ground state (20 atoms, 45 k-points, further k-points of its own for the field's response): 25 s on 16 vCPUs (AMD EPYC).", "phono3py and FourPhonon, phonon Boltzmann transport with three-phonon scattering and randomly sampled four-phonon processes, after a fit of force constants to given forces (20 atoms, 350 three-phonon q-points): 5.5 min on 16 vCPUs (AMD EPYC).", "Together these used 5.6 vCPU-hours."]}}